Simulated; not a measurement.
{"reaction": "SnCl2 + AlH(CH3)2 → SnHCl + Al(CH3)2Cl", "what": "Exchange of ligands in the gas: Cl on Sn changes places with H on the Al of AlH(CH3)2.", "about": "One reaction of two uncharged molecules in the gas. The first is a precursor for atomic layer or chemical vapour deposition, a fragment of one or the product of its earlier exchanges, and the other a co-reactant, etchant, by-product or radical that it may meet. Such reactions run where doses overlap, and are only analogues of those on a surface. The reaction was listed by rule, so the same pair may react faster in another way, and its molecules may never have been made. Each is taken as a monomer, though some, such as BH3 and many of Al's, dimerise. Formulas show which atoms are joined, and no multiple bonds.", "method": {"program": "PySCF 2.15.1, in Gaussian basis sets with density fitting. Elements beyond Kr have scalar-relativistic core potentials, and lighter ones no relativity.", "search": "The learned potential OrbMol-v2 searched each molecule's shapes, conformers and spins. It sought the path from random guesses with the bonds half made, and by drawing the free molecules together, and followed each saddle down on both sides. Isomers of one complex are taken to interconvert freely.", "structures": "The lowest few forms of each molecule and the lowest path's saddles were relaxed in ωB97X-D3(BJ), in def2-TZVP with def2-SVP on C and H. So were that path's intermediates, and the reactants' complex and the deepest one where the potential binds them by over 34 kJ/mol, in one whole spin. That functional also gave the harmonic vibrations (by finite differences), the dipoles, the Mayer bond orders and the Hirshfeld charges, whose free atoms are spherical, spin-restricted Hartree–Fock ones.", "energies": "Single points on those structures in def2-TZVPD, with no counterpoise correction. ωB97M-V is the main method, and each molecule has the spin that is lowest in it. Open shells are unrestricted, and so is a singlet saddle, pair's complex or molecule with a partly filled d shell, where ωB97X-D3(BJ) finds that lower. Those states were tested for stability only in that functional, from which the others start. The d⁰ molecules of Cr, Ru and Os were tested too, unless a doubt says otherwise, but are taken as open shells only where all four functionals prefer that by 8 kJ/mol or more, since exact exchange favours it. Other singlet molecules are restricted and untested. r²SCAN has no exact exchange, and usually puts barriers too low. Spin–orbit coupling is left out, but for the levels of free O, OH and halogen atoms, which are from separate first-order PBE0 runs in our DFT code.", "CCSD(T)": "On restricted Hartree–Fock orbitals with a frozen core, in def2-TZVPP, plus MP2's change on going to def2-QZVPP. It isn't extrapolated to a complete basis. Transition metals' outer s and p shells, and the d shells of Ga to Br and In to I, are correlated in these valence bases with no counterpoise correction, which overbinds their saddles and complexes (by up to 26 kJ/mol, or 39%, in a few tests in MP2).", "thermal_terms": "Ideal gases at 1 bar, of rigid rotors with unscaled harmonic vibrations, each in one conformer. The entropy of modes under about 100 cm⁻¹ is damped by Grimme's formula. All the methods share these terms.", "rates": "Transition-state theory from the free reactants over each saddle, with Eckart's tunnelling. That is in series with their meeting, as hard spheres 5 Å across, and with the products' parting, by detailed balance with such a meeting (or for a single product, with its falling apart at kT/h). They're forward rates, in the limit of high pressure, with any complex in a steady state. An error of 10 kJ/mol changes one eightfold at 300 °C. The shared entropies' error can be tenfold too, and isn't in the spread."}, "known_errors": ["Against measurements on small molecules, ωB97M-V missed three of our five marks. Its reaction enthalpies are off by 7 kJ/mol on average (8%) in 27 cases with no transition metal, which passed, and by 20 (24%) in 14 with one, which missed. Its 16 rates of abstraction are off threefold on average, which passed. Its 12 other rates are off twentyfold, and their changes between like cases by 106%, which missed. The worst are its only two of transition metals: Ti(NMe2)4 with NH3 is ten million times too slow, for no known reason, and Fe(CO)4 with H2, which changes spin, 20,000 times too fast. Its 20 activation energies are off by 7 kJ/mol (42%), which missed. In that order CCSD(T), which lacks that Ti case, is off by 6%, 16%, elevenfold, eightfold and 21%. Four more cases have no calculated rate. Nearly all the rates are of silanes and germanes, and none is of Mo, W, Ru, Rh or Ir, nor of an exchange between centres, a silylation, an addition to an oxo or a transfer of O.", "In 47 random cases with a rate, most of them small, a separate search from other random starts gave one over ten times higher in 1 (2%), by 300,000 times, and over ten times lower in 2.", "DFT refines only the potential's lowest saddle for a stage, unless that fails. "], "molecules": {"SnCl2": {"spin": "singlet", "reacting_bonds": ["Sn–Cl 2.35 Å, order 1.01"], "charges_e": ["Sn +0.49"], "dipole_D": 3.31, "symmetry_number": 2}, "AlH(CH3)2": {"spin": "singlet", "reacting_bonds": ["Al–H 1.59 Å, order 0.94"], "charges_e": ["Al +0.55"], "dipole_D": 0.75, "symmetry_number": 2}, "SnHCl": {"spin": "singlet", "reacting_bonds": ["Sn–H 1.77 Å, order 0.96"], "charges_e": ["Sn +0.39"], "dipole_D": 2.78, "symmetry_number": 1}, "Al(CH3)2Cl": {"spin": "singlet", "reacting_bonds": ["Al–Cl 2.11 Å, order 1.14"], "charges_e": ["Al +0.58"], "dipole_D": 2.18, "symmetry_number": 2}}, "reaction_enthalpy_at_298_K_kJ_mol": {"ωB97M-V": -25.9, "PW6B95-D3(BJ)": -20.0, "PBE0-D3(BJ)": -22.5, "r²SCAN-D4": -21.8, "CCSD(T)": -24.4, "range": "5.9 kJ/mol, 26% of their mean size", "signs": "agree"}, "of_which_zero_point_kJ_mol": -0.5, "reaction_entropy_at_298_K_J_mol_K": 0.9, "ωB97M-V_reaction_free_energy_at_1_bar_kJ_mol": {"100 °C": -26.2, "200 °C": -26.4, "300 °C": -26.5, "400 °C": -26.6}, "paths": [{"whole_spin": "singlet", "tries": 64, "path": "The lowest found. A lower one may exist.", "stages": [{"no_barrier": "On the potential the free reactants can fall together into an intermediate with both the old and the new bonds with no barrier. ωB97X-D3(BJ) single points at 23 places on that approach, from +1 to -161 kJ/mol over those molecules in their lowest spins, show none over 4 kJ/mol, though one between two of them wouldn't show, and that functional and basis tend to bind more than ωB97M-V does."}, {"no_barrier": "On the potential the free products can fall together into an intermediate with both the old and the new bonds with no barrier. ωB97X-D3(BJ) single points at 21 places on that approach, from +2 to -143 kJ/mol over those molecules in their lowest spins, show none over 4 kJ/mol, though one between two of them wouldn't show, and that functional and basis tend to bind more than ωB97M-V does."}], "lowest_complexes_found": [{"what": "the products' complex", "enthalpy_over_the_free_reactants_at_298_K_kJ_mol": {"ωB97M-V": -151.7, "PW6B95-D3(BJ)": -148.3, "PBE0-D3(BJ)": -151.5, "r²SCAN-D4": -151.0, "range": "3.4 kJ/mol, 2% of their mean size", "signs": "agree"}, "entropy_at_298_K_J_mol_K": -178.7, "parting": ["Sn–Cl 2.58 Å, order 0.53", "Al–H 3.50 Å, order 0.00"], "forming": ["Sn–H 1.76 Å, order 0.95", "Al–Cl 2.30 Å, order 0.62"], "other_bonds_between_the_two": ["Cl–Al 2.30 Å, order 0.62"], "charge_on_the_first_reactants_atoms_e": 0.08}, {"what": "an intermediate with both the old and the new bonds", "enthalpy_over_the_free_reactants_at_298_K_kJ_mol": {"ωB97M-V": -136.3, "PW6B95-D3(BJ)": -141.2, "PBE0-D3(BJ)": -144.7, "r²SCAN-D4": -145.9, "range": "9.6 kJ/mol, 7% of their mean size", "signs": "agree"}, "entropy_at_298_K_J_mol_K": -170.8, "parting": ["Sn–Cl 2.59 Å, order 0.51", "Al–H 1.76 Å, order 0.43"], "forming": ["Sn–H 1.94 Å, order 0.49", "Al–Cl 2.29 Å, order 0.64"], "other_bonds_between_the_two": ["Sn–Al 3.11 Å, order 0.18"], "charge_on_the_first_reactants_atoms_e": 0.04}, {"what": "the reactants' complex", "enthalpy_over_the_free_reactants_at_298_K_kJ_mol": {"ωB97M-V": -80.7, "PW6B95-D3(BJ)": -84.4, "PBE0-D3(BJ)": -86.0, "r²SCAN-D4": -88.3, "range": "7.6 kJ/mol, 9% of their mean size", "signs": "agree"}, "entropy_at_298_K_J_mol_K": -174.6, "parting": ["Sn–Cl 2.60 Å, order 0.50", "Al–H 1.59 Å, order 0.96"], "forming": ["Sn–H 3.21 Å, order 0.00", "Al–Cl 2.28 Å, order 0.67"], "other_bonds_between_the_two": ["Sn–C 2.47 Å, order 0.53"], "charge_on_the_first_reactants_atoms_e": 0.03}]}], "rates": {"no_saddle": "The methods enter only by the reaction's free energy, so their agreement says nothing of the rate's error.", "°C": [100, 200, 300, 400], "log10_rate_constant_cm3_per_molecule_and_s": {"hard spheres": [-9.5, -9.4, -9.4, -9.4]}, "ωB97M-V_log10_chance_per_collision": [0.0, 0.0, 0.0, 0.0], "ωB97M-V_limited_at_300_°C_by": "the reactants' meeting, so this is only a ceiling, and the need to line up can make the real rate far lower"}, "run_times": ["search over shapes, conformers and spins, with the learned potential OrbMol-v2, 4 runs (3 to 10 atoms): 10 to 28 s each on 4 vCPUs (AMD EPYC).", "ωB97X-D3(BJ) relaxations and vibrations, and single points in four functionals, in PySCF, 4 runs (3 to 10 atoms): 30 to 141 s each on 4 vCPUs (AMD EPYC).", "search for a reaction's path, with the learned potential OrbMol-v2 (13 atoms): 203 s on 16 vCPUs (Intel Xeon).", "ωB97X-D3(BJ) single points along a path, in PySCF, 2 runs (13 atoms): 185 to 224 s each on 8 vCPUs (AMD EPYC).", "ωB97X-D3(BJ) relaxation of a complex, its vibrations, and single points in four functionals, in PySCF, 3 runs (13 atoms): 495 to 1,074 s each on 8 vCPUs (AMD EPYC, Intel Xeon).", "CCSD(T) in a triple-zeta basis, and MP2 in that and a quadruple-zeta one, in PySCF, 3 runs (3 to 10 atoms): 46 to 158 s each on 4 vCPUs (AMD EPYC).", "CCSD(T) in a triple-zeta basis, and MP2 in that and a quadruple-zeta one, in PySCF (10 atoms): 167 s on 8 vCPUs (AMD EPYC)."]}